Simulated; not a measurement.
{"material": "Fm-3m Al(110) on Pm-3m Ca₃SnO(110)", "family": "metals on semiconductors and insulators", "design": {"substrate": "Ca3SnO", "film": "Al", "fit": 1}, "method": "One abrupt interface between two stoichiometric slabs in vacuum, at 0 K, with the film strained to the substrate. Indices are on the axes of each space group's standard setting. Each crystal was relaxed beforehand in r²SCAN+rVV10 in VASP. The learned potential PET-MAD ranked its faces and endings, and with D3 chose the arrangement, and but for magnetic metals and some other magnets set the film's thinning and inner displacements and each slab's far face, which DFT holds as they are. r²SCAN+rVV10 in our DFT code (PAW, 480 eV, dipole correction) relaxed up to 6 Å on each side of the interface, and the same atoms of each slab alone, for up to three pairs of endings. The values are those of the pair with the highest work of separation less the cost of its two cuts, which is the potential's less what the bare slabs gain in DFT. Band edges are those of the unstrained bulk crystals in HSE06, plus any spin–orbit shift from r²SCAN in VASP, lined up by the atoms' potentials in each slab's middle, and followed to the interface along any field there.", "check_against_measurements": {"summary": "The barriers were compared with published measurements on 249 pairs, whatever face was measured and with a pair's two barriers related by its measured gap, and were 0.45 eV off for electrons and 0.53 for holes (root mean square), with the largest misses on wide gaps. Their differences between two substrates under one metal beat predicting none, though for electrons only narrowly without the gaps of over 5 eV, but those between two metals on one substrate didn't: they were 0.44 eV off against 0.38, though 70% of those measured at 0.2 eV or more had the right sign. The works were compared with those of 62 pairs, mostly from liquid drops on ceramics or glass and then raised by 28% (the median by which the solid metals' calculated surface energies exceed their liquids' measured surface tensions), and were 0.76 J/m² too high on average, most of all on nitrides, SiC and diamond, and their differences were worse than predicting none (1.04 against 0.54 J/m²). The dipole is unchecked. Where two metals' barriers were calculated to differ by 0.65 eV or more, the measured difference was typically a third of that, so a ranking of metals is the calculation's, and may not hold in real contacts. The 25 electron barriers that were calculated at 0.6 eV or less, with 1.5 eV or more for holes, were 0.5 eV too low on average. About a fifth of the library was added after this comparison: most of its magnets, ordered alloys and semimetals, every crystal of over 24 atoms, and those with Pr, Nd or a noble gas. Eleven electron barriers with those metals, seven of them Cr's, were then 0.77 eV off, or 0.43 without Cr on BN, which was 2.2 eV too low. Three more were stopped unfinished.", "properties": {"electron barrier": {"bar": "missed, with an error in a change of substrate of 0.63 eV, against a bar of 0.40 and 1.31 for predicting no change", "least_change_taken_as_resolved": "0.65 eV"}, "hole barrier": {"bar": "missed, with an error in a change of substrate of 0.80 eV, against a bar of 0.40 and 1.71 for predicting no change", "least_change_taken_as_resolved": "0.8 eV"}}, "failed": {"a barrier's change between two metals on one substrate": "an error of 0.44 eV, against a bar of 0.40 and 0.38 for predicting no change", "work of separation": "an error in a change of 1.04 J/m², against a bar of 0.45 and 0.54 for predicting no change"}}, "known_limit": "Against measurements of liquid metals on crystals with a gap, this method's works of separation did worse than predicting no change. They are those of ideal, clean faces, and can be many times the measured ones, above all on diamond, SiC and nitrides.", "warnings": ["Nothing tests how far the two crystals would react in time, or whether this interface could be grown. Other faces, endings or oxygen contents can give very different values."], "caution": "Some of these results are doubtful; see the notes after them.", "substrate": {"formula": "Ca3SnO", "space_group": "Pm-3m", "lattice_lengths_A": [4.809, 4.809, 4.809], "face": "(110)", "cells_in_the_ending": 1, "outer_planes_before_relaxing": "Ca, CaSnO at 1.7 Å (the cut goes through a plane of Ca₂, and leaves it partly filled, with Ca)", "on_the_relaxed_bare_face": "each element's outermost atom lies at a depth of 0.0 Å for Ca, 1.4 Å for O and 1.4 Å for Sn", "hse06_gap_eV": 0.24, "r2scan_rvv10_gap_without_spin_orbit_coupling_eV": 0.12, "spin_orbit_coupling_included": true, "bare_ionisation_energy_eV": 1.86, "bare_electron_affinity_eV": 1.62}, "film": {"formula": "Al", "space_group": "Fm-3m", "lattice_lengths_A": [3.978, 3.978, 3.978], "face": "(110)", "cells_in_the_ending": 1, "outer_planes_before_relaxing": "Al, Al at 1.4 Å, Al at 2.8 Å", "note": "The lattice lengths are the unstrained crystal's, and the bare levels the strained film's.", "bare_work_function_eV": 4.09}, "fit": "3 cells of Al(110) on 1 of Ca₃SnO(110), with [1-1-2] along [001], in 32.7 Å² and 62 atoms; the film is strained by −1.3% and −1.3% in the plane and +1.5% along its normal", "values": {"electron_barrier_eV": 0.58, "hole_barrier_eV": -0.34, "work_of_separation_J_per_m2": 1.38, "shortest_distance_across_A": 2.65, "interface_dipole_eV": 1.89}, "standard_errors": {"electron_barrier_eV": 0.34, "hole_barrier_eV": 0.34, "interface_dipole_eV": 0.34}, "definitions": {"electron_barrier_eV": "The substrate's conduction edge less the Fermi level.", "hole_barrier_eV": "The Fermi level less the substrate's valence edge.", "work_of_separation_J_per_m2": "The energy to part the interface into two relaxed slabs, with the film still strained.", "shortest_distance_across_A": "The shortest distance between an atom of the substrate and one of the film.", "interface_dipole_eV": "How far joining raises the film's levels against the substrate's, from where a common vacuum level puts them.", "standard_errors": "Rough allowances for tied endings, a field in a slab, charge in r²SCAN's bands or a semimetal's gap on the k-mesh. They aren't statistical, and leave out the method's own error."}, "search": ["the learned potential PET-MAD, with D3's dispersion, relaxed 32 placings, and has a work of separation of 1.54 J/m² for this one", "Ca₃SnO ends, before relaxing and in one cell of its face, in Ca, CaSnO at 1.7 Å (the cut goes through a plane of Ca₂, and leaves it partly filled, with Ca)"], "other_endings": [], "bonding": "shortest distance across 2.65 Å (Al–Sn, the film's atom first); contacts within 1.17 times their covalent radii and 0.7 Å of both atoms' shortest: Al–Sn 3.1 per nm² at 2.65 Å, Al–Ca 15.3 per nm² at 3.24–3.36 Å", "structure": {"cell_A": [[4.809, 0.0, 0.0], [0.0, 6.801, 0.0], [0.0, 0.0, 50.4]], "symbols": "Ca Ca Sn O Ca Ca Ca Sn O Ca Ca Ca Sn O Ca Ca Ca Sn O Ca Ca Ca Sn O Ca Ca Ca Sn O Ca Ca Ca Sn O Ca Al Al Al Al Al Al Al Al Al Al Al Al Al Al Al Al Al Al Al Al Al Al Al Al Al Al Al", "substrate_atoms": 35, "positions_from_the_learned_potential_A": [[2.4, 5.44, 7.04], [4.81, 3.31, 8.35], [4.8, 6.73, 8.45], [2.4, 3.6, 8.4], [2.4, 1.62, 9.88], [2.4, 5.02, 10.23], [4.81, 0.03, 11.79], [4.81, 3.36, 11.81], [2.4, 6.8, 11.82], [2.4, 5.1, 13.48], [2.4, 1.7, 13.48], [0.0, 3.4, 15.18], [0.0, 0.0, 15.18], [2.4, 3.4, 15.18], [2.4, 1.7, 16.88], [2.4, 5.1, 16.88], [0.0, 0.0, 18.58], [0.0, 3.4, 18.58], [2.4, 0.0, 18.58], [2.4, 5.1, 20.28], [2.4, 1.7, 20.28], [0.0, 3.4, 21.98], [0.0, 0.0, 21.98], [2.4, 3.4, 21.98], [2.4, 1.7, 23.68], [2.4, 5.1, 23.68], [4.81, 0.03, 25.35], [4.81, 3.38, 25.33], [2.4, 6.8, 25.34], [2.4, 5.0, 26.98], [2.4, 1.63, 27.24], [4.8, 3.23, 28.84], [0.0, 6.61, 28.58], [2.39, 3.49, 28.65], [2.39, 5.13, 30.37], [1.3, 5.97, 43.36], [3.7, 5.97, 42.0], [4.51, 3.71, 40.53], [3.71, 5.98, 39.14], [1.3, 5.98, 37.68], [3.71, 5.99, 36.26], [1.32, 5.97, 34.82], [3.77, 6.02, 33.27], [0.13, 0.73, 31.07], [2.9, 1.44, 43.36], [0.5, 1.44, 42.0], [1.3, 5.98, 40.53], [0.5, 1.45, 39.14], [2.9, 1.45, 37.68], [0.5, 1.45, 36.32], [2.87, 1.44, 34.83], [0.47, 1.43, 33.63], [2.59, 1.51, 31.99], [4.5, 3.71, 43.36], [2.1, 3.71, 42.0], [2.91, 1.44, 40.53], [2.1, 3.71, 39.14], [4.51, 3.71, 37.68], [2.12, 3.71, 36.25], [4.53, 3.74, 34.86], [2.17, 3.78, 33.41], [4.63, 3.51, 32.05]], "relaxed_positions_A": [[2.4, 5.44, 7.04], [4.81, 3.31, 8.35], [4.8, 6.73, 8.45], [2.4, 3.6, 8.4], [2.4, 1.62, 9.88], [2.4, 5.02, 10.23], [4.81, 0.03, 11.79], [4.81, 3.36, 11.81], [2.4, 6.8, 11.82], [2.4, 5.1, 13.48], [2.4, 1.7, 13.48], [0.0, 3.4, 15.18], [0.0, 0.0, 15.18], [2.4, 3.4, 15.18], [2.4, 1.7, 16.88], [2.4, 5.1, 16.88], [0.0, 0.0, 18.58], [0.0, 3.4, 18.58], [2.4, 0.0, 18.58], [2.4, 5.1, 20.28], [2.4, 1.7, 20.28], [0.0, 3.4, 21.98], [0.0, 0.0, 21.98], [2.4, 3.4, 21.98], [2.4, 1.7, 23.68], [2.4, 5.1, 23.68], [4.81, 0.03, 25.34], [4.81, 3.38, 25.35], [2.4, 6.8, 25.34], [2.4, 5.0, 26.98], [2.4, 1.64, 27.21], [4.79, 3.25, 28.81], [-0.0, 6.63, 28.57], [2.39, 3.49, 28.64], [2.38, 5.12, 30.36], [1.32, 5.99, 43.46], [3.72, 5.99, 42.11], [4.53, 3.72, 40.64], [3.72, 5.99, 39.24], [1.32, 5.99, 37.79], [3.73, 5.99, 36.32], [1.35, 5.95, 34.84], [3.78, 5.98, 33.3], [0.15, 0.71, 31.07], [2.92, 1.45, 43.46], [0.52, 1.45, 42.11], [1.32, 5.99, 40.64], [0.52, 1.46, 39.24], [2.92, 1.46, 37.79], [0.52, 1.46, 36.37], [2.89, 1.43, 34.89], [0.47, 1.41, 33.62], [2.62, 1.47, 32.03], [4.52, 3.72, 43.46], [2.12, 3.72, 42.11], [2.92, 1.46, 40.64], [2.12, 3.73, 39.24], [4.53, 3.73, 37.79], [2.12, 3.72, 36.31], [4.53, 3.74, 34.88], [2.16, 3.76, 33.41], [4.61, 3.48, 32.03]], "largest_force_eV_per_A": 0.011}, "notes_on_the_results": {"warnings": ["Ca₃SnO's bare levels, and so the dipole, are those of its partly filled plane, and may be far from a real surface's. So may the line-up, where the crystals hardly bond.", "r²SCAN all but closes Ca₃SnO's gap, so its edges are less sure.", "The Fermi level has reached r²SCAN's own valence band, whose carriers hold it back, so the barriers are less sure. The edges are read just behind the relaxed atoms.", "A negative barrier's size isn't reliable, since the edges were corrected after the charge had settled, and the k-mesh misses the band's extremum. It means that there is little or no barrier, and that the other is about the gap.", "The joined cell has rearranged, moving an atom of Al in Al by 2.2 Å, and another search could end elsewhere."]}, "run_times": ["structure search with the learned potential PET-MAD and D3 (62 atoms): 100 s on 16 vCPUs (AMD EPYC).", "r²SCAN+rVV10 potentials and edges of a bulk crystal in our DFT code (5 atoms): 4 s on 16 vCPUs (AMD EPYC).", "HSE06 band edges of a bulk crystal in our DFT code (5 atoms): 8 s on 16 vCPUs (AMD EPYC).", "r²SCAN+rVV10 relaxation of a slab in our DFT code, 3 runs (27 to 62 atoms): 31 to 229 s each on 16 vCPUs (Intel Xeon).", "r²SCAN+rVV10 single point of a slab in our DFT code, 3 runs (27 to 62 atoms): 27 to 146 s each on 16 vCPUs (Intel Xeon)."]}